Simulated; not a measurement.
{"formula": "AcVOSe2", "space_group": "C2/m", "property": "magnetic ground state among collinear orders", "method": {"name": "r²SCAN", "program": "dft", "known_error": "On metals of V to Ni other than oxides and halides in our tests, it told rightly whether a magnet has a net moment or is an antiferromagnet in 82 of 96, made strong magnets' net moments 14% too large on average, and gave moments to 13 of 22 that have no magnetic order."}, "notes": ["The moments are spins alone, and a site's is that within a sphere whose radius is about 0.4 of its atom's shortest bond.", "A label such as V1 counts that element's sites, in the structure's order.", "The values with spin–orbit coupling rest on a further run, with no atom moved and the spins started along c. All the others leave it out.", "The polarisation is averaged over about 0.1 eV.", "Moments that are too large can reverse the polarisation's sign, as they do in iron.", "In our tests r²SCAN made most magnetic metals' net moments too large, a few by over half. A weak moment can be several times too large, and even a large one may not be real."], "caution": "Some of these results are doubtful; see the notes after them.", "structure": {"cell": {"a": 11.961, "b": 4.006, "c": 8.567, "beta": 90.93}, "sites": [["Ac", "4i", 0.2308, 0, 0.7014], ["V", "2a", 0, 0, 0], ["V", "2d", 0, 0.5, 0.5], ["O", "4i", 0.3398, 0, 0.4443], ["Se", "4i", 0.0437, 0, 0.3032], ["Se", "4i", 0.3658, 0, 0.0355]], "relaxed_in": "r²SCAN", "starting_structure": "a guess, made by putting other elements into another crystal's structure, and relaxing or resizing it with learned potentials"}, "values": {"magnetic_order": "ferromagnetic", "kind_of_order_is_decided_in_this_method": false, "net_moment_μB_per_formula_unit": 2.0, "magnetisation_T": 0.23, "site_moments_μB": {"V1": 1.88, "V2": 1.51, "Se1": -0.05, "Se2": -0.06}, "with_spin_orbit": {"sizes_of_spin_moments_μB": {"V": {"from": 1.51, "to": 1.9}}, "net_spin_moment_μB_per_formula_unit": 2.01}, "without_it_on_the_same_k_points": {"sizes_of_spin_moments_μB": {"V": {"from": 1.51, "to": 1.9}}, "net_spin_moment_μB_per_formula_unit": 2.01}, "list_of_orders_from_another_structure_or_filling": [{"order": "spins opposed in none of the V1–V1 pairs at 3.98 Å, half of the V1–V2 pairs at 4.75 Å and half at 7.32 Å", "energy_meV_per_magnetic_atom": -63}, {"order": "spins opposed in all of the V1–V1 pairs at 3.98 Å, half of the V1–V2 pairs at 4.75 Å and all at 7.32 Å", "energy_meV_per_magnetic_atom": -56}, {"order": "parallel spins", "energy_meV_per_magnetic_atom": 0}]}, "ground_state": {"method": "r²SCAN", "program": "dft", "energy_above_hull_meV_per_atom": 16}, "notes_on_the_results": {"notes": ["Opposed spins lay about as low or lower in the rougher runs, and that order may not have been relaxed in the structure by which parallel spins then gained, so the kind of order isn't decided.", "By their coarse meshes of k-points, the list's energies can be several meV off.", "The runs in the list of orders had another structure, spin state or filling of the orbitals than the ground state, so their energies don't measure the coupling of its spins.", "This is the lowest state found from ten collinear starts. The list's distances and energies, per V, are from rougher runs with fewer k-points, on the structure to which parallel spins first relaxed. With the two compared states relaxed and with the full k-points, the best other state (spins opposed in none of the V1–V1 pairs at 3.98 Å, all of V1–V2 at 4.75 Å and all at 7.32 Å) lies 15.6 meV per V higher. The list leaves out further states, from +8.7 up.", "Parallel spins gain 38 meV per V by a distortion that changes the crystal's symmetry, to which an opposed order led, and the comparison allows for that.", "A distortion to a lower symmetry strains the crystal by up to 0.8% and shifts atoms by up to 0.02 Å, which is averaged out in the structure that is given. Before that averaging, V1 has 6 Se (2 at 2.56, 2 at 2.62 and 2 at 2.64 Å).", "The list's differences are far larger than the final runs', so its states probably have other fillings of the orbitals, and those differences aren't couplings of the spins.", "It isn't a half-metal: the minority spin has a gap of 0.88 eV, but the Fermi level lies 0.06 eV below it.", "The ground state's bands, in r²SCAN, touch or overlap only slightly, and that functional can close a real gap."]}}